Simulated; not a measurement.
{"title": "The binding of Cu–O pairs in RuAl", "host": {"structure": "CsCl type", "space_group": "Pm-3m (221)", "sites_in_the_supercell": 108, "its_shortest_side_Å": 12.7}, "method": "Plane-wave PAW DFT in VASP 6.6.1, at 0 K and with no zero-point energy, in one periodic supercell of the ideal crystal. The learned potential PET-MAD proposed starts, and r²SCAN relaxed them. PBEsol and RPBE are single points on those structures, scaled to each one's own volume, and might themselves prefer others. All three share r²SCAN's corrections for a denser k-mesh and for elastic images. Relaxations were at a fixed lattice, at 420 eV on a 2×2×2 Γ-centred mesh. The pairs' began shaken, and any symmetry that they nearly ended with was then made exact. The guests' values are from final single points at 500 eV, on a 4×4×4 Γ-centred mesh, with Gaussian smearing of 0.2 eV extrapolated to none. The denser mesh is 5×5×5 Γ-centred, with r²SCAN's density held, so VASP warns of its stress and forces, which aren't used. The potential relaxed 33 placings of the pair, and r²SCAN 3 of those: the nearest few, and the potential's lowest. So a lower form, or a bound one further apart, can have been missed. Sites are compared without the correction for images, in the limit where the host is rich in Ru, and another composition can favour another site. No run with a guest had spin.", "definitions": "A binding energy is the total energy of the two lone guests' cells, less that of the pair's cell and the perfect one, so it's positive where they attract. It's corrected for each cell's elastic energy with its periodic images, by point dipoles in an anisotropic continuum, from r²SCAN's stresses and stiffness in all three methods. Each guest is on the site that r²SCAN found lowest for it alone, of those listed as tried, and may shift in a pair. Only the lowest place of each sort is given, and another, such as a second kind of void, can lie within 0.03 eV. The host lacks only the atoms that the guests replace. No further vacancy, antisite or third guest takes part, and nothing precipitates, though any of those may lie far lower. Spins are collinear, with no spin–orbit coupling. A relaxation volume is that by which the free crystal would swell, and a moment is that in the atom's own sphere. A guest's neighbours are the host's atoms up to 0.35 Å beyond its nearest. A lone guest's offset of under 0.1 Å from its site may only be left from a shaken start.", "lab_check": "Pairs in compounds haven't been checked against measurements.", "known_errors": "The cell's size is probably the largest error. Going from 108 to 256 atoms moved r²SCAN's binding energy of the closest pair by 0.004 eV (2%) for Al–Al in Cu and 0.005 (10%) for Cu–Cu in Al, but by 0.08 (48%) for Ti–O in Al, whose greatest fell by 0.06 (60%). So one of under about 0.1 eV may be the cell's, even where the methods agree. Relaxing at the coarser settings can leave 0.02 eV, which is 20% of a weak binding of 0.1 eV. In five cases, denser meshes moved r²SCAN's by up to 0.024 eV (at most 14% of a case's largest), and the other two methods', with the shared correction, by up to 0.04 (at most 42%). In two, a higher cutoff with harder datasets moved them by up to 0.008 eV (5%). Those tests moved a lone guest's relaxation volume by up to 1.3 Å³ (20%). A harder search with the same potential, from another seed, found no lower pair in 6 of 6 cases. All these tests were in Al or Cu, but for one of the self-consistent mesh in Mo. Halving the smearing moves a binding energy by 0.005 eV on average (5% of a weak one), and by up to 0.025. No second code has repeated these values.", "host's_volume_per_atom_Å³": {"r²SCAN": 13.27, "PBEsol": 13.19, "RPBE": 13.78}, "lone_guests_in_r²SCAN": {"Cu": {"site": "in place of Ru", "other_sites_tried_eV_above_it": {"in place of Al": 0.72}, "neighbours_Å": "8 Al at 2.64, 6 Ru at 2.93", "off_its_site_Å": 0.0, "Bader_charge": -0.72, "relaxation_volume_Å³": -0.8, "principal_elastic_dipoles_eV": [-1.0, -1.0, -1.0]}, "O": {"site": "between the sites", "other_sites_tried_eV_above_it": {"off-centre in a vacancy of Al": 2.0, "off-centre in a vacancy of Ru": 1.06}, "neighbours_Å": "2 Al at 1.81, 4 Ru at 2.16", "Bader_charge": -1.42, "relaxation_volume_Å³": 7.8, "principal_elastic_dipoles_eV": [9.2, 9.2, 14.2]}}, "pairs": [{"distance_Å": 2.31, "binding_energy_eV": {"r²SCAN": 0.07, "PBEsol": 0.075, "RPBE": 0.135}, "of_which_the_corrections_eV": {"for_images": -0.001, "to_the_densest_mesh": 0.003}, "r²SCAN": {"shared_neighbours": 0, "change_in_relaxation_volume_Å³": 0.7, "host's_largest_move_Å": 0.3, "Cu": {"neighbours_Å": "2 Al at 2.54, 4 Al at 2.66, 2 Ru at 2.80", "off_its_site_Å": 0.18, "Bader_charge": -0.5}, "O": {"neighbours_Å": "2 Al at 1.79, 1 Ru at 2.12", "Bader_charge": -1.45}}}, {"distance_Å": 3.72, "binding_energy_eV": {"r²SCAN": -0.151, "PBEsol": -0.13, "RPBE": -0.143}, "of_which_the_corrections_eV": {"for_images": -0.005, "to_the_densest_mesh": -0.006}, "r²SCAN": {"shared_neighbours": 1, "change_in_relaxation_volume_Å³": -0.1, "host's_largest_move_Å": 0.33, "Cu": {"neighbours_Å": "1 Al at 2.49, 1 Al at 2.60, 3 Al at 2.63, 2 Al at 2.65, 1 Al at 2.68", "off_its_site_Å": 0.05, "Bader_charge": -0.81}, "O": {"neighbours_Å": "2 Al at 1.81, 4 Ru at 2.15", "Bader_charge": -1.42}}}, {"distance_Å": 4.71, "binding_energy_eV": {"r²SCAN": -0.077, "PBEsol": -0.067, "RPBE": -0.06}, "of_which_the_corrections_eV": {"for_images": -0.001, "to_the_densest_mesh": -0.004}, "r²SCAN": {"shared_neighbours": 0, "change_in_relaxation_volume_Å³": 0.0, "host's_largest_move_Å": 0.32, "Cu": {"neighbours_Å": "2 Al at 2.63, 6 Al at 2.65, 1 Ru at 2.87, 1 Ru at 2.92, 2 Ru at 2.93, 2 Ru at 2.94", "off_its_site_Å": 0.02, "Bader_charge": -0.68}, "O": {"neighbours_Å": "2 Al at 1.81, 3 Ru at 2.15", "Bader_charge": -1.42}}}], "greatest_binding_energy_of_these_eV": {"r²SCAN": 0.07, "PBEsol": 0.075, "RPBE": 0.135}, "the_methods'_agreement": {"the_closest_form": "attracts in r²SCAN, PBEsol and RPBE", "each_method's_lowest_form": "attracts in r²SCAN, PBEsol and RPBE", "methods_that_prefer_another_form_than_r²SCAN's_by_over_0.02_eV": "none"}, "pairing_constant": {"about": "The number of pairs over the product of the lone guests' numbers, all three counted per host atom, in a dilute solution at equilibrium. It's summed over the listed forms that bind, each by its number of orientations, and has no vibrational or magnetic entropy, so it's good only to an order of magnitude at best. It's less sure where a lone guest rattles on its site, as F does in Cu, whose 24 orientations could as well count as one. The guests may not move fast enough to reach it.", "log10_at_100_°C": {"r²SCAN": 1.8, "PBEsol": 1.9, "RPBE": 2.7}, "log10_at_400_°C": {"r²SCAN": 1.4, "PBEsol": 1.5, "RPBE": 1.9}}, "atoms_near_r²SCAN's_lowest_pair_Å": "Cu 0.00 0.00 0.00; O 1.63 0.00 -1.63; Al 1.63 -1.79 -1.63; Al 1.63 1.79 -1.63; Ru 3.13 0.00 -3.13; Ru 3.16 0.00 -0.09; Ru 0.09 0.00 -3.16; Al -1.43 1.54 1.43; Al -1.43 -1.54 1.43; Al 1.66 1.55 1.40; Al 1.66 -1.55 1.40; Al -1.40 1.55 -1.66; Al -1.40 -1.55 -1.66; Ru 0.13 0.00 2.80; Ru -2.80 0.00 -0.13; Ru 0.09 -2.94 -0.09; Ru 0.09 2.94 -0.09; Al 4.62 1.55 -1.62; Al 4.62 -1.55 -1.62; Al 1.62 1.55 -4.62; Al 1.62 -1.55 -4.62", "doubts": ["Some of these results are doubtful; see the notes after them."], "notes_on_the_results": {"doubts": ["r²SCAN's binding energy is still -0.08 eV in the farthest form, so further shells, and the guests' periodic images, may matter too."]}, "run_times": ["a reference's energy against its size, by r²SCAN in VASP, 3 runs (2 to 4 atoms): 88 to 187 s each on 32 vCPUs (AMD EPYC).", "a reference's energy against its size, by PBEsol in VASP (2 atoms): 73 s on 32 vCPUs (AMD EPYC).", "a reference's energy against its size, by RPBE in VASP (2 atoms): 58 s on 32 vCPUs (Intel Xeon).", "a relaxation by r²SCAN at the quick settings, in VASP, 15 runs (108 to 109 atoms): 2,525 to 9,545 s each on 32 vCPUs (AMD EPYC, Intel Xeon).", "the strained host, for its stiffness, by r²SCAN in VASP, 6 runs (2 atoms): 704 to 907 s each on 32 vCPUs (AMD EPYC, Intel Xeon).", "tests of the perfect cell for a distortion and a moment, by r²SCAN in VASP (108 atoms): 12,940 s on 32 vCPUs (AMD EPYC).", "a single point by r²SCAN at the final settings, and on a denser mesh with its density held, in VASP, 9 runs (108 to 109 atoms): 2,471 to 11,999 s each on 32 vCPUs (AMD EPYC, Intel Xeon).", "a search with the learned potential PET-MAD, 9 runs: 38 to 116 s each on 8 vCPUs (AMD EPYC, Intel Xeon).", "a single point by PBEsol at the final settings, in VASP, 6 runs (108 to 109 atoms): 596 to 2,980 s each on 32 vCPUs (AMD EPYC, Intel Xeon).", "a single point by RPBE at the final settings, in VASP, 6 runs (108 to 109 atoms): 871 to 3,313 s each on 32 vCPUs (AMD EPYC, Intel Xeon)."]}